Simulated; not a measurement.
{"series": "Ideal strengths of B2 RuGa", "what_changes": "the load", "about": "These values are gathered from the members' own records, and the series may have further members that aren't given here. A pair of members is compared in the methods that have both. The methods disagree on it if two put it in opposite orders, each by more than any stated margin, and it's otherwise too close to tell if one is within that margin. Signs are counted likewise. A percentage is null where the mean size is within the margin. Agreement between methods doesn't show that they're right.", "quantities": [{"quantity": "the peak stress, in GPa", "methods_and_checks": [{"for": ["tension along [1 0 0]", "tension along [1 1 0]", "tension along [1 1 1]"], "about": "The ideal strength is the first peak of the true stress against the engineering strain, along a path that keeps the cell's periodicity and the symmetry that the load leaves. It is an upper bound for a crystal with no defects, and real ones usually fail far below it. Each functional followed its own path in VASP 6.6.1 (a patched build). On the cases calculated so far, the main method missed its check against published measurements, most of them taken from abstracts or at second hand: the limit in tension should be at least the strength of the best whiskers, nanowires and sheets, and was 2.4 times that at the median of 31 axes. But it was over 10% below in 5, mostly fcc metals along [1 1 0], whose measurements are themselves doubtful. Over all, the order was right in 84% of the pairs whose measurements differ by over 30%."}, {"for": ["shear on (1 1 0) along [0 0 1]", "shear on (1 1 0) along [1 -1 1]", "shear on (1 1 2) along [-1 -1 1]"], "about": "The ideal strength is the first peak of the true stress against the engineering strain, along a path that keeps the cell's periodicity and the symmetry that the load leaves. It is an upper bound for a crystal with no defects, and real ones usually fail far below it. Each functional followed its own path in VASP 6.6.1 (a patched build). On the cases calculated so far, the main method missed its check against published measurements, most of them taken from abstracts or at second hand: a crystal's lowest limit in shear differed from the stress at an indenter's first pop-in by 38% (1.9 GPa) at the median of 22 crystals, and was the higher in 12, and the order was right in 83% of the pairs whose measurements differ by over 30%."}], "members": [{"member": "tension along [1 0 0]", "note": "In r²SCAN the path becomes unstable at about 13.1% strain and 20.0 GPa, which is 97% of its highest stress, by a soft phonon at q = (0.5, 0, 0.5). Beyond that the crystal would leave this path. It may fail there, or turn into a less symmetric form that carries more, which wasn't followed.", "r2SCAN": 20.7, "PBEsol": 18.7, "RPBE": 16.4}, {"member": "tension along [1 1 0]", "note": "In r²SCAN the path becomes unstable at about 5.1% strain and 12.4 GPa, which is 44% of its highest stress, by a soft phonon at q = (0, 0, 0.5). Beyond that the crystal would leave this path. It may fail there, or turn into a less symmetric form that carries more, which wasn't followed. At the highest stress, r²SCAN has a state with moments of up to 0.48 μB that is 12.9 meV an atom lower. On the same structure its stress is about 26.2 GPa, against 27.8 without spin.", "r2SCAN": 27.8, "PBEsol": 28.9, "RPBE": 22.9}, {"member": "tension along [1 1 1]", "note": "In r²SCAN the path becomes unstable at about 5.5% strain and 11.7 GPa, which is 84% of its highest stress, by a soft phonon at q = (0.5, 0.5, 0.5). Beyond that the crystal would leave this path. It may fail there, or turn into a less symmetric form that carries more, which wasn't followed. In RPBE the structure changes abruptly, or the stress dips, just past 8.8% strain and 10.7 GPa, so its highest stress may be another form's. The functionals peak at very different strains, so they may not fail in the same way. At the highest stress, r²SCAN has a state with moments of up to 0.29 μB that is 2.0 meV an atom lower. On the same structure its stress is about 13.6 GPa, against 14.0 without spin.", "r2SCAN": 14.0, "PBEsol": 16.0}, {"member": "shear on (1 1 0) along [0 0 1]", "note": "In r²SCAN the path becomes unstable at very roughly 8.6% strain and 9.03 GPa, which is 82% of its highest stress, by a soft phonon at q = (0.5, 0.5, 0). The tests place it only between 7.87 and 10.9 GPa. Beyond that the crystal would leave this path. It may fail there, or turn into a less symmetric form that carries more, which wasn't followed. r²SCAN gave no further test of stability, so it's less certain than usual where the instability begins. Its run crashed, or ran out of time or memory. In RPBE the structure changes abruptly, or the stress dips, just past 12.2% strain and 8.47 GPa, so its highest stress may be another form's. The functionals peak at very different strains, so they may not fail in the same way. At the highest stress, r²SCAN has a state with moments of up to 0.27 μB that is 1.5 meV an atom lower. On the same structure its stress is about 10.7 GPa, against 11.0 without spin.", "r2SCAN": 11.0, "PBEsol": 11.6, "RPBE": 9.29}, {"member": "shear on (1 1 0) along [1 -1 1]", "note": "In r²SCAN the path becomes unstable at about 12.4% strain and 10.2 GPa, which is 75% of its highest stress, by a soft phonon at q = (0, 0.5, 0). Beyond that the crystal would leave this path. It may fail there, or turn into a less symmetric form that carries more, which wasn't followed.", "r2SCAN": 13.6, "PBEsol": 13.0, "RPBE": 10.7}, {"member": "shear on (1 1 2) along [-1 -1 1]", "note": "In r²SCAN the path becomes unstable at about 15.6% strain and 11.6 GPa, which is 83% of its highest stress, by a soft phonon at q = (0, 0.5, 0.5). Beyond that the crystal would leave this path. It may fail there, or turn into a less symmetric form that carries more, which wasn't followed.", "r2SCAN": 13.9, "PBEsol": 12.7, "RPBE": 11.1}]}, {"quantity": "the strain at the peak, in per cent", "methods_and_checks": [{"for": ["tension along [1 0 0]", "tension along [1 1 0]", "tension along [1 1 1]"], "about": "The ideal strength is the first peak of the true stress against the engineering strain, along a path that keeps the cell's periodicity and the symmetry that the load leaves. It is an upper bound for a crystal with no defects, and real ones usually fail far below it. Each functional followed its own path in VASP 6.6.1 (a patched build). On the cases calculated so far, the main method missed its check against published measurements, most of them taken from abstracts or at second hand: the limit in tension should be at least the strength of the best whiskers, nanowires and sheets, and was 2.4 times that at the median of 31 axes. But it was over 10% below in 5, mostly fcc metals along [1 1 0], whose measurements are themselves doubtful. Over all, the order was right in 84% of the pairs whose measurements differ by over 30%."}, {"for": ["shear on (1 1 0) along [0 0 1]", "shear on (1 1 0) along [1 -1 1]", "shear on (1 1 2) along [-1 -1 1]"], "about": "The ideal strength is the first peak of the true stress against the engineering strain, along a path that keeps the cell's periodicity and the symmetry that the load leaves. It is an upper bound for a crystal with no defects, and real ones usually fail far below it. Each functional followed its own path in VASP 6.6.1 (a patched build). On the cases calculated so far, the main method missed its check against published measurements, most of them taken from abstracts or at second hand: a crystal's lowest limit in shear differed from the stress at an indenter's first pop-in by 38% (1.9 GPa) at the median of 22 crystals, and was the higher in 12, and the order was right in 83% of the pairs whose measurements differ by over 30%."}], "members": [{"member": "tension along [1 0 0]", "note": "In r²SCAN the path becomes unstable at about 13.1% strain and 20.0 GPa, which is 97% of its highest stress, by a soft phonon at q = (0.5, 0, 0.5). Beyond that the crystal would leave this path. It may fail there, or turn into a less symmetric form that carries more, which wasn't followed.", "r2SCAN": 14.3, "RPBE": 13.6}, {"member": "tension along [1 1 0]", "note": "In r²SCAN the path becomes unstable at about 5.1% strain and 12.4 GPa, which is 44% of its highest stress, by a soft phonon at q = (0, 0, 0.5). Beyond that the crystal would leave this path. It may fail there, or turn into a less symmetric form that carries more, which wasn't followed. At the highest stress, r²SCAN has a state with moments of up to 0.48 μB that is 12.9 meV an atom lower. On the same structure its stress is about 26.2 GPa, against 27.8 without spin.", "r2SCAN": 20.0, "PBEsol": 27.5, "RPBE": 25.0}, {"member": "tension along [1 1 1]", "note": "In r²SCAN the path becomes unstable at about 5.5% strain and 11.7 GPa, which is 84% of its highest stress, by a soft phonon at q = (0.5, 0.5, 0.5). Beyond that the crystal would leave this path. It may fail there, or turn into a less symmetric form that carries more, which wasn't followed. In RPBE the structure changes abruptly, or the stress dips, just past 8.8% strain and 10.7 GPa, so its highest stress may be another form's. The functionals peak at very different strains, so they may not fail in the same way. At the highest stress, r²SCAN has a state with moments of up to 0.29 μB that is 2.0 meV an atom lower. On the same structure its stress is about 13.6 GPa, against 14.0 without spin.", "r2SCAN": 8.7, "PBEsol": 37.5}, {"member": "shear on (1 1 0) along [0 0 1]", "note": "In r²SCAN the path becomes unstable at very roughly 8.6% strain and 9.03 GPa, which is 82% of its highest stress, by a soft phonon at q = (0.5, 0.5, 0). The tests place it only between 7.87 and 10.9 GPa. Beyond that the crystal would leave this path. It may fail there, or turn into a less symmetric form that carries more, which wasn't followed. r²SCAN gave no further test of stability, so it's less certain than usual where the instability begins. Its run crashed, or ran out of time or memory. In RPBE the structure changes abruptly, or the stress dips, just past 12.2% strain and 8.47 GPa, so its highest stress may be another form's. The functionals peak at very different strains, so they may not fail in the same way. At the highest stress, r²SCAN has a state with moments of up to 0.27 μB that is 1.5 meV an atom lower. On the same structure its stress is about 10.7 GPa, against 11.0 without spin.", "r2SCAN": 12.9, "PBEsol": 24.5, "RPBE": 24.5}, {"member": "shear on (1 1 0) along [1 -1 1]", "note": "In r²SCAN the path becomes unstable at about 12.4% strain and 10.2 GPa, which is 75% of its highest stress, by a soft phonon at q = (0, 0.5, 0). Beyond that the crystal would leave this path. It may fail there, or turn into a less symmetric form that carries more, which wasn't followed.", "r2SCAN": 21.0, "PBEsol": 21.0, "RPBE": 21.0}, {"member": "shear on (1 1 2) along [-1 -1 1]", "note": "In r²SCAN the path becomes unstable at about 15.6% strain and 11.6 GPa, which is 83% of its highest stress, by a soft phonon at q = (0, 0.5, 0.5). Beyond that the crystal would leave this path. It may fail there, or turn into a less symmetric form that carries more, which wasn't followed.", "r2SCAN": 21.0, "PBEsol": 20.4, "RPBE": 21.0}]}]}